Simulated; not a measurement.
{"series": "On α-AlF₃(01-12) at its fivefold site, one Al atom takes 2 of a neutral base", "what_changes": "the ligand", "about": "These values are gathered from the members' own records, and the series may have further members that aren't given here. A pair of members is compared in the methods that have both. The methods disagree on it if two put it in opposite orders, each by more than any stated margin, and it's otherwise too close to tell if one is within that margin. Signs are counted likewise. A percentage is null where the mean size is within the margin. Agreement between methods doesn't show that they're right.", "quantities": [{"quantity": "the energy to take up the last ligand, in eV", "methods_and_checks": ["A model of a step in thermal atomic layer etching. Materials and reagents are varied systematically, so this pair needn't be a known or workable etch. Each value is the energy of its equation's right side less the left, so a large positive one is a very unfavourable step. What isn't in square brackets is a gas. Each gas is the one written molecule, though some would condense or form dimers, as those of Al and Ga do strongly. Plane-wave PAW DFT, with no zero-point terms. Learned potentials proposed the structures, r²SCAN+rVV10 converged them, and any other method is a single point on those. RPBE has no dispersion term, so can put a state that dispersion binds, as it does a large adsorbed molecule, far too high. This sort of step hasn't been checked against measurements on surfaces. With two or more ligands on the atom, one search alone can miss a far lower form. "], "members": [{"member": "CH₃CN", "note": "One of its states wasn't found as a sound minimum, though it may have one."}, {"member": "CO", "note": "[Al with 1 CO] + CO → [Al with 2 CO]. In r²SCAN+rVV10 the last CO's uptake costs energy. Only forms that hold it on this Al atom were counted, so that state may be a forced one, whose energy includes the cost of opening the site, or a lower form was missed. The bonds that tie the atom to the surface fall from 5 to 4. By a learned potential, the surface with 2 CO on its Al atom is metastable by about 2.5 eV.", "r²SCAN+rVV10": 1.69, "HSE06-D3(BJ)": 1.94, "rev-vdW-DF2": 1.74, "RPBE": 2.41, "ωB97M-V": 1.88}, {"member": "NH₃", "note": "[Al with 1 NH₃] + NH₃ → [Al with 2 NH₃]. In r²SCAN+rVV10 the last NH₃'s uptake costs energy. Only forms that hold it on this Al atom were counted, so that state may be a forced one, whose energy includes the cost of opening the site, or a lower form was missed. The bonds that tie the atom to the surface fall from 5 to 4. By a learned potential, the surface with 2 NH₃ on its Al atom is metastable by about 2.5 eV.", "r²SCAN+rVV10": 0.32, "HSE06-D3(BJ)": 0.43, "rev-vdW-DF2": 0.38, "RPBE": 0.98, "ωB97M-V": 0.36}, {"member": "NMe₃", "note": "[Al with 1 NMe₃] + NMe₃ → [Al with 2 NMe₃]. With 2 NMe₃, the Al atom has moved 4.8 Å from its site, and is already partly removed. In r²SCAN+rVV10 the last NMe₃'s uptake costs energy. Only forms that hold it on this Al atom were counted, so that state may be a forced one, whose energy includes the cost of opening the site, or a lower form was missed. The bonds that tie the atom to the surface fall from 5 to 2. NMe₃ is trimethylamine. By a learned potential, the surface with 2 NMe₃ on its Al atom is metastable by about 3.2 eV.", "r²SCAN+rVV10": 1.33, "HSE06-D3(BJ)": 1.22, "rev-vdW-DF2": 0.97, "RPBE": 0.77, "ωB97M-V": 1.24}, {"member": "N₂H₄", "note": "[Al with 1 N₂H₄] + N₂H₄ → [Al with 2 N₂H₄]. With 1 N₂H₄, 1 of the surface's own F has gone to a new site, and that state's energy includes this, on which the methods can differ much. With 2 N₂H₄, 1 of the surface's own F has gone to a new site, and that state's energy includes this, on which the methods can differ much. By a learned potential, the surface with 2 N₂H₄ on its Al atom is metastable by about 1.9 eV.", "r²SCAN+rVV10": -0.81, "HSE06-D3(BJ)": -0.62, "rev-vdW-DF2": -0.54, "ωB97M-V": -0.71}, {"member": "PEt₃", "note": "One of its states wasn't found as a sound minimum, though it may have one."}, {"member": "PMe₃", "note": "One of its states wasn't found as a sound minimum, though it may have one."}, {"member": "THF", "note": "One of its states wasn't found as a sound minimum, though it may have one."}, {"member": "py", "note": "[Al with 1 py] + pyridine → [Al with 2 py]. In r²SCAN+rVV10 the last py's uptake costs energy. Only forms that hold it on this Al atom were counted, so that state may be a forced one, whose energy includes the cost of opening the site, or a lower form was missed. The bonds that tie the atom to the surface fall from 5 to 4. py is pyridine. By a learned potential, the surface with 2 py on its Al atom is metastable by about 2.7 eV.", "r²SCAN+rVV10": 0.77, "HSE06-D3(BJ)": 0.79, "rev-vdW-DF2": 0.68, "RPBE": 1.36, "ωB97M-V": 0.75}]}, {"quantity": "the energy for the atom to leave with its ligands, in eV", "methods_and_checks": ["A model of a step in thermal atomic layer etching. Materials and reagents are varied systematically, so this pair needn't be a known or workable etch. Each value is the energy of its equation's right side less the left, so a large positive one is a very unfavourable step. What isn't in square brackets is a gas. Each gas is the one written molecule, though some would condense or form dimers, as those of Al and Ga do strongly. Plane-wave PAW DFT, with no zero-point terms. Learned potentials proposed the structures, r²SCAN+rVV10 converged them, and any other method is a single point on those. RPBE has no dispersion term, so can put a state that dispersion binds, as it does a large adsorbed molecule, far too high. This sort of step hasn't been checked against measurements on surfaces. With two or more ligands on the atom, one search alone can miss a far lower form. "], "members": [{"member": "CH₃CN", "note": "One of its states wasn't found as a sound minimum, though it may have one."}, {"member": "CO", "note": "[Al with 2 CO] → [vacancy] + AlF₃(CO)₂. In r²SCAN+rVV10 the last CO's uptake costs energy. Only forms that hold it on this Al atom were counted, so that state may be a forced one, whose energy includes the cost of opening the site, or a lower form was missed. The bonds that tie the atom to the surface fall from 5 to 4. By a learned potential, the surface with 2 CO on its Al atom is metastable by about 2.5 eV. In r²SCAN+rVV10 the vacancy can heal by 0.7 eV.", "r²SCAN+rVV10": 3.85, "HSE06-D3(BJ)": 3.12, "rev-vdW-DF2": 2.91, "RPBE": 0.55, "ωB97M-V": 3.51}, {"member": "NH₃", "note": "[Al with 2 NH₃] → [vacancy] + AlF₃(NH₃)₂. In r²SCAN+rVV10 the last NH₃'s uptake costs energy. Only forms that hold it on this Al atom were counted, so that state may be a forced one, whose energy includes the cost of opening the site, or a lower form was missed. The bonds that tie the atom to the surface fall from 5 to 4. By a learned potential, the surface with 2 NH₃ on its Al atom is metastable by about 2.5 eV. In r²SCAN+rVV10 the vacancy can heal by 0.7 eV.", "r²SCAN+rVV10": 5.03, "HSE06-D3(BJ)": 4.49, "rev-vdW-DF2": 4.12, "RPBE": 1.84, "ωB97M-V": 4.81}, {"member": "NMe₃", "note": "[Al with 2 NMe₃] → [vacancy] + AlF₃(NMe₃)₂. With 2 NMe₃, the Al atom has moved 4.8 Å from its site, and is already partly removed. In r²SCAN+rVV10 the last NMe₃'s uptake costs energy. Only forms that hold it on this Al atom were counted, so that state may be a forced one, whose energy includes the cost of opening the site, or a lower form was missed. The bonds that tie the atom to the surface fall from 5 to 2. By a learned potential, the surface with 2 NMe₃ on its Al atom is metastable by about 3.2 eV. In r²SCAN+rVV10 the vacancy can heal by 0.7 eV.", "r²SCAN+rVV10": 3.05, "HSE06-D3(BJ)": 2.79, "rev-vdW-DF2": 2.58, "RPBE": 0.95, "ωB97M-V": 3.01}, {"member": "N₂H₄", "note": "[Al with 2 N₂H₄] → [vacancy] + AlF₃(N₂H₄)₂. With 2 N₂H₄, 1 of the surface's own F has gone to a new site, and that state's energy includes this, on which the methods can differ much. By a learned potential, the surface with 2 N₂H₄ on its Al atom is metastable by about 1.9 eV. In r²SCAN+rVV10 the vacancy can heal by 0.7 eV.", "r²SCAN+rVV10": 6.18, "HSE06-D3(BJ)": 5.49, "rev-vdW-DF2": 5.05, "RPBE": 1.99, "ωB97M-V": 5.93}, {"member": "PEt₃", "note": "One of its states wasn't found as a sound minimum, though it may have one."}, {"member": "PMe₃", "note": "One of its states wasn't found as a sound minimum, though it may have one."}, {"member": "THF", "note": "One of its states wasn't found as a sound minimum, though it may have one."}, {"member": "py", "note": "[Al with 2 py] → [vacancy] + AlF₃(py)₂. In r²SCAN+rVV10 the last py's uptake costs energy. Only forms that hold it on this Al atom were counted, so that state may be a forced one, whose energy includes the cost of opening the site, or a lower form was missed. The bonds that tie the atom to the surface fall from 5 to 4. By a learned potential, the surface with 2 py on its Al atom is metastable by about 2.7 eV. In r²SCAN+rVV10 the vacancy can heal by 0.7 eV.", "r²SCAN+rVV10": 4.29, "HSE06-D3(BJ)": 3.85, "rev-vdW-DF2": 3.49, "RPBE": 0.99, "ωB97M-V": 4.16}], "agreement": {"margin": 0.03, "all methods but RPBE": {"on_each_member's_sign": {"agree": 5, "disagree": 0}, "on_each_pair's_order": {"agree": 10, "disagree": 0}}, "all methods": {"on_each_member's_sign": {"agree": 5, "disagree": 0}, "on_each_pair's_order": {"agree": 9, "disagree": 1}}, "HSE06-D3(BJ) against r²SCAN+rVV10": {"on_each_member's_sign": {"agree": 5, "disagree": 0}, "on_each_pair's_order": {"agree": 10, "disagree": 0}, "mean_difference": -0.532, "mean_absolute_difference_as_percent_of_the_mean_size": 11.9, "mean_absolute_difference_in_changes_between_members_as_percent_of_their_mean_size": 16.0}, "rev-vdW-DF2 against r²SCAN+rVV10": {"on_each_member's_sign": {"agree": 5, "disagree": 0}, "on_each_pair's_order": {"agree": 10, "disagree": 0}, "mean_difference": -0.85, "mean_absolute_difference_as_percent_of_the_mean_size": 19.0, "mean_absolute_difference_in_changes_between_members_as_percent_of_their_mean_size": 19.6}, "ωB97M-V against r²SCAN+rVV10": {"on_each_member's_sign": {"agree": 5, "disagree": 0}, "on_each_pair's_order": {"agree": 10, "disagree": 0}, "mean_difference": -0.196, "mean_absolute_difference_as_percent_of_the_mean_size": 4.4, "mean_absolute_difference_in_changes_between_members_as_percent_of_their_mean_size": 9.7}, "RPBE against r²SCAN+rVV10": {"on_each_member's_sign": {"agree": 5, "disagree": 0}, "on_each_pair's_order": {"agree": 9, "disagree": 1}, "mean_difference": -3.22, "mean_absolute_difference_as_percent_of_the_mean_size": 71.8, "mean_absolute_difference_in_changes_between_members_as_percent_of_their_mean_size": 57.7}}}, {"quantity": "the energy of the whole removal from this site, in eV", "methods_and_checks": ["A model of a step in thermal atomic layer etching. Materials and reagents are varied systematically, so this pair needn't be a known or workable etch. Each value is the energy of its equation's right side less the left, so a large positive one is a very unfavourable step. What isn't in square brackets is a gas. Each gas is the one written molecule, though some would condense or form dimers, as those of Al and Ga do strongly. Plane-wave PAW DFT, with no zero-point terms. Learned potentials proposed the structures, r²SCAN+rVV10 converged them, and any other method is a single point on those. RPBE has no dispersion term, so can put a state that dispersion binds, as it does a large adsorbed molecule, far too high. This sort of step hasn't been checked against measurements on surfaces. With two or more ligands on the atom, one search alone can miss a far lower form. "], "members": [{"member": "CH₃CN", "note": "[surface] + 2 CH₃CN → [vacancy] + AlF₃(CH₃CN)₂. In r²SCAN+rVV10 the vacancy can heal by 0.7 eV.", "r²SCAN+rVV10": 3.73, "HSE06-D3(BJ)": 3.39, "rev-vdW-DF2": 3.03, "RPBE": 1.92, "ωB97M-V": 3.64}, {"member": "CO", "note": "[surface] + 2 CO → [vacancy] + AlF₃(CO)₂. In r²SCAN+rVV10 the vacancy can heal by 0.7 eV.", "r²SCAN+rVV10": 4.52, "HSE06-D3(BJ)": 4.16, "rev-vdW-DF2": 3.77, "RPBE": 2.53, "ωB97M-V": 4.49}, {"member": "NH₃", "note": "[surface] + 2 NH₃ → [vacancy] + AlF₃(NH₃)₂. In r²SCAN+rVV10 the vacancy can heal by 0.7 eV.", "r²SCAN+rVV10": 2.85, "HSE06-D3(BJ)": 2.51, "rev-vdW-DF2": 2.21, "RPBE": 1.12, "ωB97M-V": 2.75}, {"member": "NMe₃", "note": "[surface] + 2 NMe₃ → [vacancy] + AlF₃(NMe₃)₂. In r²SCAN+rVV10 the vacancy can heal by 0.7 eV.", "r²SCAN+rVV10": 2.48, "HSE06-D3(BJ)": 2.3, "rev-vdW-DF2": 1.95, "RPBE": 1.35, "ωB97M-V": 2.35}, {"member": "N₂H₄", "note": "[surface] + 2 N₂H₄ → [vacancy] + AlF₃(N₂H₄)₂. In r²SCAN+rVV10 the vacancy can heal by 0.7 eV.", "r²SCAN+rVV10": 2.66, "HSE06-D3(BJ)": 2.42, "rev-vdW-DF2": 2.07, "RPBE": 1.12, "ωB97M-V": 2.61}, {"member": "PEt₃", "note": "[surface] + 2 PEt₃ → [vacancy] + AlF₃(PEt₃)₂. In r²SCAN+rVV10 the vacancy can heal by 0.7 eV.", "r²SCAN+rVV10": 3.22, "HSE06-D3(BJ)": 2.81, "rev-vdW-DF2": 2.58, "RPBE": 1.69, "ωB97M-V": 3.19}, {"member": "PMe₃", "note": "[surface] + 2 PMe₃ → [vacancy] + AlF₃(PMe₃)₂. In r²SCAN+rVV10 the vacancy can heal by 0.7 eV.", "r²SCAN+rVV10": 3.36, "HSE06-D3(BJ)": 2.93, "rev-vdW-DF2": 2.69, "RPBE": 1.63, "ωB97M-V": 3.35}, {"member": "THF", "note": "[surface] + 2 THF → [vacancy] + AlF₃(THF)₂. In r²SCAN+rVV10 the vacancy can heal by 0.7 eV.", "r²SCAN+rVV10": 3.06, "HSE06-D3(BJ)": 2.88, "rev-vdW-DF2": 2.5, "RPBE": 1.83, "ωB97M-V": 2.92}, {"member": "py", "note": "[surface] + 2 pyridine → [vacancy] + AlF₃(py)₂. In r²SCAN+rVV10 the vacancy can heal by 0.7 eV.", "r²SCAN+rVV10": 2.79, "HSE06-D3(BJ)": 2.5, "rev-vdW-DF2": 2.16, "RPBE": 1.3, "ωB97M-V": 2.69}], "agreement": {"margin": 0.03, "all methods but RPBE": {"on_each_member's_sign": {"agree": 9, "disagree": 0}, "on_each_pair's_order": {"agree": 34, "disagree": 1, "too_close_to_tell": 1}}, "all methods": {"on_each_member's_sign": {"agree": 9, "disagree": 0}, "on_each_pair's_order": {"agree": 28, "disagree": 7, "too_close_to_tell": 1}}, "HSE06-D3(BJ) against r²SCAN+rVV10": {"on_each_member's_sign": {"agree": 9, "disagree": 0}, "on_each_pair's_order": {"agree": 34, "disagree": 1, "too_close_to_tell": 1}, "mean_difference": -0.308, "mean_absolute_difference_as_percent_of_the_mean_size": 9.7, "mean_absolute_difference_in_changes_between_members_as_percent_of_their_mean_size": 15.4}, "rev-vdW-DF2 against r²SCAN+rVV10": {"on_each_member's_sign": {"agree": 9, "disagree": 0}, "on_each_pair's_order": {"agree": 36, "disagree": 0}, "mean_difference": -0.634, "mean_absolute_difference_as_percent_of_the_mean_size": 19.9, "mean_absolute_difference_in_changes_between_members_as_percent_of_their_mean_size": 11.4}, "ωB97M-V against r²SCAN+rVV10": {"on_each_member's_sign": {"agree": 9, "disagree": 0}, "on_each_pair's_order": {"agree": 36, "disagree": 0}, "mean_difference": -0.0756, "mean_absolute_difference_as_percent_of_the_mean_size": 2.4, "mean_absolute_difference_in_changes_between_members_as_percent_of_their_mean_size": 7.8}, "RPBE against r²SCAN+rVV10": {"on_each_member's_sign": {"agree": 9, "disagree": 0}, "on_each_pair's_order": {"agree": 28, "disagree": 7, "too_close_to_tell": 1}, "mean_difference": -1.58, "mean_absolute_difference_as_percent_of_the_mean_size": 49.5, "mean_absolute_difference_in_changes_between_members_as_percent_of_their_mean_size": 45.5}}}, {"quantity": "the energy of the whole removal from the bulk crystal, in eV", "methods_and_checks": ["A model of a step in thermal atomic layer etching. Materials and reagents are varied systematically, so this pair needn't be a known or workable etch. Each value is the energy of its equation's right side less the left, so a large positive one is a very unfavourable step. What isn't in square brackets is a gas. Each gas is the one written molecule, though some would condense or form dimers, as those of Al and Ga do strongly. Plane-wave PAW DFT, with no zero-point terms. Learned potentials proposed the structures, r²SCAN+rVV10 converged them, and any other method is a single point on those. RPBE has no dispersion term, so can put a state that dispersion binds, as it does a large adsorbed molecule, far too high. This sort of step hasn't been checked against measurements on surfaces. With two or more ligands on the atom, one search alone can miss a far lower form. "], "members": [{"member": "CH₃CN", "note": "[Al's share of the crystal] + 2 CH₃CN → AlF₃(CH₃CN)₂.", "r²SCAN+rVV10": 1.47, "HSE06-D3(BJ)": 1.3, "rev-vdW-DF2": 1.1, "RPBE": 0.49, "ωB97M-V": 1.43}, {"member": "CO", "note": "[Al's share of the crystal] + 2 CO → AlF₃(CO)₂.", "r²SCAN+rVV10": 2.26, "HSE06-D3(BJ)": 2.07, "rev-vdW-DF2": 1.85, "RPBE": 1.1, "ωB97M-V": 2.28}, {"member": "NH₃", "note": "[Al's share of the crystal] + 2 NH₃ → AlF₃(NH₃)₂.", "r²SCAN+rVV10": 0.59, "HSE06-D3(BJ)": 0.42, "rev-vdW-DF2": 0.28, "RPBE": -0.3, "ωB97M-V": 0.54}, {"member": "NMe₃", "note": "[Al's share of the crystal] + 2 NMe₃ → AlF₃(NMe₃)₂.", "r²SCAN+rVV10": 0.21, "HSE06-D3(BJ)": 0.2, "rev-vdW-DF2": 0.02, "RPBE": -0.07, "ωB97M-V": 0.14}, {"member": "N₂H₄", "note": "[Al's share of the crystal] + 2 N₂H₄ → AlF₃(N₂H₄)₂.", "r²SCAN+rVV10": 0.4, "HSE06-D3(BJ)": 0.32, "rev-vdW-DF2": 0.14, "RPBE": -0.3, "ωB97M-V": 0.41}, {"member": "PEt₃", "note": "[Al's share of the crystal] + 2 PEt₃ → AlF₃(PEt₃)₂.", "r²SCAN+rVV10": 0.96, "HSE06-D3(BJ)": 0.71, "rev-vdW-DF2": 0.65, "RPBE": 0.27, "ωB97M-V": 0.98}, {"member": "PMe₃", "note": "[Al's share of the crystal] + 2 PMe₃ → AlF₃(PMe₃)₂.", "r²SCAN+rVV10": 1.1, "HSE06-D3(BJ)": 0.84, "rev-vdW-DF2": 0.77, "RPBE": 0.21, "ωB97M-V": 1.14}, {"member": "THF", "note": "[Al's share of the crystal] + 2 THF → AlF₃(THF)₂.", "r²SCAN+rVV10": 0.8, "HSE06-D3(BJ)": 0.78, "rev-vdW-DF2": 0.57, "RPBE": 0.4, "ωB97M-V": 0.72}, {"member": "py", "note": "[Al's share of the crystal] + 2 pyridine → AlF₃(py)₂.", "r²SCAN+rVV10": 0.53, "HSE06-D3(BJ)": 0.4, "rev-vdW-DF2": 0.23, "RPBE": -0.12, "ωB97M-V": 0.48}], "agreement": {"margin": 0.03, "all methods but RPBE": {"on_each_member's_sign": {"agree": 8, "disagree": 0, "too_close_to_tell": 1}, "on_each_pair's_order": {"agree": 34, "disagree": 1, "too_close_to_tell": 1}}, "all methods": {"on_each_member's_sign": {"agree": 5, "disagree": 4}, "on_each_pair's_order": {"agree": 28, "disagree": 7, "too_close_to_tell": 1}}, "HSE06-D3(BJ) against r²SCAN+rVV10": {"on_each_member's_sign": {"agree": 9, "disagree": 0}, "on_each_pair's_order": {"agree": 34, "disagree": 1, "too_close_to_tell": 1}, "mean_difference": -0.142, "mean_absolute_difference_as_percent_of_the_mean_size": 15.4, "mean_absolute_difference_in_changes_between_members_as_percent_of_their_mean_size": 15.1}, "rev-vdW-DF2 against r²SCAN+rVV10": {"on_each_member's_sign": {"agree": 8, "disagree": 0, "too_close_to_tell": 1}, "on_each_pair's_order": {"agree": 36, "disagree": 0}, "mean_difference": -0.301, "mean_absolute_difference_as_percent_of_the_mean_size": 32.6, "mean_absolute_difference_in_changes_between_members_as_percent_of_their_mean_size": 11.2}, "ωB97M-V against r²SCAN+rVV10": {"on_each_member's_sign": {"agree": 9, "disagree": 0}, "on_each_pair's_order": {"agree": 36, "disagree": 0}, "mean_difference": -0.0222, "mean_absolute_difference_as_percent_of_the_mean_size": 4.6, "mean_absolute_difference_in_changes_between_members_as_percent_of_their_mean_size": 7.4}, "RPBE against r²SCAN+rVV10": {"on_each_member's_sign": {"agree": 5, "disagree": 4}, "on_each_pair's_order": {"agree": 28, "disagree": 7, "too_close_to_tell": 1}, "mean_difference": -0.738, "mean_absolute_difference_as_percent_of_the_mean_size": 79.8, "mean_absolute_difference_in_changes_between_members_as_percent_of_their_mean_size": 46.0}}}]}